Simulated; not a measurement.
{"material": "Ni3Sn", "structure_type": "space group Pmmn", "space_group": "Pmmn (59)", "method": "Plane-wave PAW DFT, on a perfect, fully ordered crystal. r²SCAN, PBEsol and RPBE each relaxed it at 0 K within its space group, and searched its primitive cell for a lower electronic or magnetic state. Each keeps its own lattice. The main method is r²SCAN, whose lattice and moments any further method takes, with no such search. Spin–orbit coupling is left out unless it's named. The values are thermal means at 295 K over the interpolated bands' Fermi surface, of both spins. ρλ is the resistivity times the mean free path if every state has the same path, and at equal specularity and reflection a lower one usually means that walls and grain boundaries cost less. Its mean is that of the mean conductivity. The ballistic conductance is per area of the named plane. Sheets are counted in the double-zone scheme where the space group sticks bands together. A separate HSE06 run did search for a lower state, and the doubts give its result. These values have no lab check of their own.", "conventional_cell_by_method": {"r²SCAN": {"a_A": 4.2245, "b_A": 5.2791, "c_A": 4.4954}, "PBEsol": {"a_A": 4.2081, "b_A": 5.2572, "c_A": 4.4909}, "RPBE": {"a_A": 4.3139, "b_A": 5.3911, "c_A": 4.5991}}, "primitive_cell_in_r²SCAN": {"vectors_A": [[4.2245, 0.0, 0.0], [0.0, 5.2791, 0.0], [0.0, 0.0, 4.4954]], "fractional_sites": [["Ni", 0.0, 0.0, 0.1957], ["Ni", 0.5, 0.5, 0.8043], ["Ni", 0.0, 0.2522, 0.6689], ["Ni", 0.0, 0.7478, 0.6689], ["Ni", 0.5, 0.7522, 0.3311], ["Ni", 0.5, 0.2478, 0.3311], ["Sn", 0.0, 0.5, 0.1705], ["Sn", 0.5, 0.0, 0.8295]]}, "doubts": ["Some of these results are doubtful; see the notes after them."], "by_method": {"r²SCAN": {"rho_lambda_1e-16_ohm_m2": {"along a": 8.78, "along b": 12.8, "along c": 9.67, "mean": 10.2}, "ballistic_conductance_1e15_S_m2": {"(001)": 0.753, "(100)": 0.771, "(010)": 0.674, "(110)": 0.76, "(101)": 0.809, "(011)": 0.699, "(111)": 0.75, "mean over all planes": 0.738}, "area_of_both_spins_per_A2": 30.1, "mean_speed_1e5_m_s": 4.3, "states_per_eV_and_atom": 0.57}, "PBEsol": {"rho_lambda_1e-16_ohm_m2": {"along a": 8.65, "along b": 12.7, "along c": 9.64, "mean": 10.1}, "ballistic_conductance_1e15_S_m2": {"(001)": 0.757, "(100)": 0.78, "(010)": 0.681, "(110)": 0.767, "(101)": 0.818, "(011)": 0.703, "(111)": 0.757, "mean over all planes": 0.745}, "area_of_both_spins_per_A2": 30.4, "mean_speed_1e5_m_s": 4.17, "states_per_eV_and_atom": 0.587}, "RPBE": {"rho_lambda_1e-16_ohm_m2": {"along a": 9.08, "along b": 13.4, "along c": 10.1, "mean": 10.6}, "ballistic_conductance_1e15_S_m2": {"(001)": 0.723, "(100)": 0.743, "(010)": 0.649, "(110)": 0.731, "(101)": 0.78, "(011)": 0.669, "(111)": 0.721, "mean over all planes": 0.71}, "area_of_both_spins_per_A2": 28.9, "mean_speed_1e5_m_s": 3.87, "states_per_eV_and_atom": 0.65}, "r²SCAN with spin–orbit coupling": {"rho_lambda_1e-16_ohm_m2": {"along a": 8.9, "along b": 13.1, "along c": 9.65, "mean": 10.3}, "ballistic_conductance_1e15_S_m2": {"(001)": 0.749, "(100)": 0.756, "(010)": 0.658, "(110)": 0.75, "(101)": 0.805, "(011)": 0.693, "(111)": 0.745, "mean over all planes": 0.731}, "area_of_both_spins_per_A2": 29.8, "mean_speed_1e5_m_s": 4.23, "states_per_eV_and_atom": 0.576}, "LAK": {"rho_lambda_1e-16_ohm_m2": {"along a": 8.91, "along b": 12.8, "along c": 9.76, "mean": 10.2}, "ballistic_conductance_1e15_S_m2": {"(001)": 0.747, "(100)": 0.761, "(010)": 0.669, "(110)": 0.753, "(101)": 0.8, "(011)": 0.695, "(111)": 0.743, "mean over all planes": 0.732}, "area_of_both_spins_per_A2": 29.8, "mean_speed_1e5_m_s": 4.25, "states_per_eV_and_atom": 0.574}, "TASK": {"rho_lambda_1e-16_ohm_m2": {"along a": 8.71, "along b": 12.8, "along c": 9.57, "mean": 10.1}, "ballistic_conductance_1e15_S_m2": {"(001)": 0.76, "(100)": 0.776, "(010)": 0.675, "(110)": 0.764, "(101)": 0.816, "(011)": 0.703, "(111)": 0.755, "mean over all planes": 0.743}, "area_of_both_spins_per_A2": 30.3, "mean_speed_1e5_m_s": 4.56, "states_per_eV_and_atom": 0.54}, "HSE06": {"rho_lambda_1e-16_ohm_m2": {"along a": 8.63, "along b": 12.7, "along c": 9.33, "mean": 9.95}, "ballistic_conductance_1e15_S_m2": {"(001)": 0.78, "(100)": 0.785, "(010)": 0.685, "(110)": 0.772, "(101)": 0.829, "(011)": 0.715, "(111)": 0.763, "mean over all planes": 0.754}, "area_of_both_spins_per_A2": 30.7, "mean_speed_1e5_m_s": 6.45, "states_per_eV_and_atom": 0.384}}, "mean_rho_lambda": {"range_across_methods_as_percent_of_their_mean": 6.1, "over_copper's_in_the_same_functional": {"r²SCAN": 1.55, "PBEsol": 1.54, "RPBE": 1.53, "r²SCAN with spin–orbit coupling": 1.56, "LAK": 1.55, "TASK": 1.54, "HSE06": 1.51}}, "sheets_in_r²SCAN_at_0_K_with_at_least_1_percent_of_the_area": [{"copies": 1, "form": "open", "percent_of_the_area": 48.0, "mean_speed_1e5_m_s": 4.65}, {"copies": 1, "form": "open", "percent_of_the_area": 38.0, "mean_speed_1e5_m_s": 3.98}, {"copies": 1, "form": "open", "percent_of_the_area": 14.0, "mean_speed_1e5_m_s": 3.83}], "percent_of_the_projected_states_within_0.1_eV_of_the_Fermi_level_in_r²SCAN": {"Ni s": 4, "Ni p": 2, "Ni d": 82, "Sn s": 2, "Sn p": 10}, "notes_on_the_results": {"doubts": ["In HSE06 the program warned of a possible lower state, with a gap or unpaired spins, though true metals can get that warning too. A search of the primitive cell found one 48 meV an atom lower, with moments of up to 0.75 µB. All other HSE06 values here are of the higher state. In HSE06 the lower one's mean ρλ is 11.2e-16 Ω m², or 1.13 times the higher one's. Hybrids tend to overstate metals' magnetism, and no finer mesh was tried, so the real crystal may have no such state."]}, "run_times": ["r²SCAN relaxation of the crystal, with a search for lower electronic states, in the DFT code (8 atoms): 130 s on 32 vCPUs (Intel Xeon).", "PBEsol relaxation of the crystal, with a search for lower electronic states, in the DFT code (8 atoms): 109 s on 32 vCPUs (AMD EPYC 9755).", "RPBE relaxation of the crystal, with a search for lower electronic states, in the DFT code (8 atoms): 52 s on 32 vCPUs (AMD EPYC).", "r²SCAN Fermi surface, in the DFT code (8 atoms): 28 s on 16 vCPUs (AMD EPYC).", "PBEsol Fermi surface, in the DFT code (8 atoms): 14 s on 16 vCPUs (AMD EPYC).", "RPBE Fermi surface, in the DFT code (8 atoms): 30 s on 16 vCPUs (Intel Xeon).", "r²SCAN with spin–orbit coupling Fermi surface, in the DFT code (8 atoms): 104 s on 16 vCPUs (Intel Xeon 6975P-C).", "LAK Fermi surface, in the DFT code (8 atoms): 38 s on 16 vCPUs (Intel Xeon).", "TASK Fermi surface, in the DFT code (8 atoms): 43 s on 16 vCPUs (Intel Xeon 6975P-C).", "HSE06 Fermi surface, in the DFT code (8 atoms): 126 s on 16 vCPUs (Intel Xeon 6975P-C).", "HSE06 Fermi surface after a search for lower electronic states, in the DFT code (8 atoms): 5,480 s on 16 vCPUs (Intel Xeon)."]}